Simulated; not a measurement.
{"material": "P6₃/mmc MoSe₂(0001) on Cmce P(010)", "family": "junctions of semiconductors and insulators", "design": {"substrate": "P", "film": "MoSe2", "fit": 1}, "method": "One abrupt interface between two stoichiometric slabs in vacuum, at 0 K, with the film strained to the substrate. Indices are on the axes of each space group's standard setting. Each crystal was relaxed beforehand in r²SCAN+rVV10 in VASP. The learned potential PET-MAD ranked its faces and endings, and with D3 chose the arrangement, and but for magnetic metals and some other magnets set the film's thinning and inner displacements and each slab's far face, which DFT holds as they are. r²SCAN+rVV10 in our DFT code (PAW, 480 eV, dipole correction) relaxed up to 6 Å on each side of the interface, and the same atoms of each slab alone, for up to three pairs of endings. The values are those of the pair with the highest work of separation less the cost of its two cuts, which is the potential's less what the bare slabs gain in DFT. Band edges are those of the unstrained bulk crystals in HSE06, plus any spin–orbit shift from r²SCAN in VASP, lined up by the atoms' potentials in each slab's middle, and followed to the interface along any field there.", "check_against_measurements": {"summary": "The valence offsets were compared with published measurements on 103 pairs, whatever face was measured, and the conduction offsets on 40, many of them derived from measured gaps. They were 0.91 and 0.93 eV off (root mean square). Half of the valence offsets were within 0.38 eV, but 19 missed by over 1 eV, and the worst by 3.9 eV. Sorted afterwards, those with a face that is said to be made neutral by a partly filled plane, or with a warning of a field, did no better than predicting no change, and those with a gap of over 6 eV were about 1.2 eV off. The work and the dipole are unchecked. About a fifth of the library was added after this comparison: most of its magnets, ordered alloys and semimetals, every crystal of over 24 atoms, and those with Pr, Nd or a noble gas.", "properties": {"valence offset": {"bar": "missed, with a mean error in a change of 0.92 eV, against a bar of 0.35 and 1.76 for predicting no change", "least_change_taken_as_resolved": "0.95 eV"}, "conduction offset": {"bar": "missed, with a mean error in a change of 0.70 eV, against a bar of 0.35 and 1.42 for predicting no change", "least_change_taken_as_resolved": "0.95 eV"}}}, "known_limit": "Our DFT code often warns that a k-mesh, which is shifted off Γ, lacks the crystal's symmetry. For 107 bulk crystals with that warning, the HSE06 gaps were within 0.1 eV of VASP's. Its effect on the slabs is untested.", "warnings": ["Nothing tests how far the two crystals would react in time, or whether this interface could be grown. Other faces, endings or oxygen contents can give very different values."], "caution": "Some of these results are doubtful; see the notes after them.", "substrate": {"formula": "P", "space_group": "Cmce", "lattice_lengths_A": [3.287, 10.659, 4.484], "face": "(010)", "cells_in_the_ending": 1, "outer_planes_before_relaxing": "P₂, P₂ at 2.1 Å", "hse06_gap_eV": 0.39, "r2scan_rvv10_gap_without_spin_orbit_coupling_eV": 0.01, "spin_orbit_coupling_included": false, "bare_ionisation_energy_eV": 4.66, "bare_electron_affinity_eV": 4.27}, "film": {"formula": "MoSe2", "space_group": "P6_3/mmc", "lattice_lengths_A": [3.31, 3.31, 13.126], "face": "(0001)", "cells_in_the_ending": 1, "outer_planes_before_relaxing": "Se, Mo at 1.7 Å", "on_the_relaxed_bare_face": "each element's outermost atom lies at a depth of 0.0 Å for Se and 1.6 Å for Mo", "note": "The lattice lengths are the unstrained crystal's, and the bare levels the strained film's.", "hse06_gap_eV": 1.4, "r2scan_rvv10_gap_without_spin_orbit_coupling_eV": 1.0, "spin_orbit_coupling_included": true, "bare_ionisation_energy_eV": 5.47, "bare_electron_affinity_eV": 4.06}, "fit": "6 cells of MoSe₂(0001) on 4 of P(010), with [11-20] along [100], in 59.0 Å² and 152 atoms; the film is strained by +4.3% and −0.7% in the plane and −0.5% along its normal", "values": {"valence_offset_eV": -0.86, "conduction_offset_eV": 0.15, "work_of_separation_J_per_m2": 0.35, "shortest_distance_across_A": 3.5, "interface_dipole_eV": -0.06, "alignment": "between types I and II, as the two conduction edges are nearly level"}, "standard_errors": {}, "definitions": {"valence_offset_eV": "The film's valence edge less the substrate's.", "conduction_offset_eV": "The film's conduction edge less the substrate's.", "work_of_separation_J_per_m2": "The energy to part the interface into two relaxed slabs, with the film still strained.", "shortest_distance_across_A": "The shortest distance between an atom of the substrate and one of the film.", "interface_dipole_eV": "How far joining raises the film's levels against the substrate's, from where a common vacuum level puts them."}, "search": ["the learned potential PET-MAD, with D3's dispersion, relaxed 32 placings, and has a work of separation of 0.34 J/m² for this one", "P ends, before relaxing and in one cell of its face, in P₂, P₂ at 2.1 Å", "MoSe₂ ends, before relaxing and in one cell of its face, in Se, Mo at 1.7 Å"], "other_endings": [], "bonding": "shortest distance across 3.50 Å (Se–P, the film's atom first); contacts within 1.17 times their covalent radii and 0.7 Å of both atoms' shortest: none", "structure": {"cell_A": [[3.287, 0.0, 0.0], [0.0, 17.935, 0.0], [0.0, 0.0, 64.0]], "symbols": "P P P P P P P P P P P P P P P P P P P P P P P P P P P P P P P P P P P P P P P P P P P P P P P P P P P P P P P P P P P P P P P P P P P P P P P P P P P P P P P P Se Mo Se Se Mo Se Se Mo Se Se Mo Se Se Mo Se Se Mo Se Se Mo Se Se Mo Se Se Mo Se Se Mo Se Se Mo Se Se Mo Se Se Mo Se Se Mo Se Se Mo Se Se Mo Se Se Mo Se Se Mo Se Se Mo Se Se Mo Se Se Mo Se Se Mo Se Se Mo Se Se Mo Se", "substrate_atoms": 80, "positions_from_the_learned_potential_A": [[1.64, 1.89, 7.18], [3.28, 0.44, 7.18], [1.64, 2.67, 9.27], [3.28, 4.14, 9.27], [0.0, 1.85, 12.49], [1.64, 0.39, 12.49], [0.0, 2.63, 14.6], [1.64, 4.1, 14.6], [1.64, 1.85, 17.82], [0.0, 0.39, 17.82], [1.64, 2.63, 19.93], [0.0, 4.1, 19.93], [0.0, 1.85, 23.15], [1.64, 0.39, 23.15], [0.0, 2.63, 25.26], [1.64, 4.1, 25.26], [1.65, 1.83, 28.5], [0.0, 0.37, 28.53], [1.65, 2.7, 30.55], [0.01, 4.16, 30.46], [1.64, 6.38, 7.18], [3.28, 4.92, 7.18], [1.64, 7.16, 9.27], [3.28, 8.62, 9.27], [0.0, 6.34, 12.49], [1.64, 4.87, 12.49], [0.0, 7.11, 14.6], [1.64, 8.58, 14.6], [1.64, 6.34, 17.82], [0.0, 4.87, 17.82], [1.64, 7.11, 19.93], [0.0, 8.58, 19.93], [0.0, 6.34, 23.15], [1.64, 4.87, 23.15], [0.0, 7.11, 25.26], [1.64, 8.58, 25.26], [1.65, 6.32, 28.34], [0.01, 4.85, 28.34], [1.65, 7.02, 30.46], [0.01, 8.49, 30.54], [1.64, 10.86, 7.18], [3.28, 9.4, 7.18], [1.64, 11.64, 9.27], [3.28, 13.1, 9.27], [0.0, 10.82, 12.49], [1.64, 9.35, 12.49], [0.0, 11.6, 14.6], [1.64, 13.06, 14.6], [1.64, 10.82, 17.82], [0.0, 9.35, 17.82], [1.64, 11.6, 19.93], [0.0, 13.06, 19.93], [0.0, 10.82, 23.15], [1.64, 9.35, 23.15], [0.0, 11.6, 25.26], [1.64, 13.06, 25.26], [1.65, 10.81, 28.52], [0.01, 9.35, 28.48], [1.65, 11.56, 30.62], [0.0, 13.04, 30.61], [1.64, 15.34, 7.18], [3.28, 13.89, 7.18], [1.64, 16.13, 9.27], [3.28, 17.59, 9.27], [0.0, 15.31, 12.49], [1.64, 13.84, 12.49], [0.0, 16.08, 14.6], [1.64, 17.55, 14.6], [1.64, 15.31, 17.82], [0.0, 13.84, 17.82], [1.64, 16.08, 19.93], [0.0, 17.55, 19.93], [0.0, 15.31, 23.15], [1.64, 13.84, 23.15], [0.0, 16.08, 25.26], [1.64, 17.55, 25.26], [1.65, 15.29, 28.53], [0.0, 13.82, 28.52], [1.65, 16.07, 30.62], [0.0, 17.54, 30.63], [3.27, 14.17, 56.82], [1.62, 13.15, 55.19], [3.27, 14.17, 53.55], [1.62, 13.11, 50.31], [3.27, 14.12, 48.67], [1.62, 13.11, 47.03], [3.26, 14.13, 43.78], [1.62, 13.12, 42.13], [3.26, 14.13, 40.49], [1.62, 13.08, 37.26], [3.27, 14.09, 35.63], [1.62, 13.08, 34.0], [1.62, 11.18, 56.82], [3.27, 10.16, 55.19], [1.62, 11.18, 53.55], [3.27, 10.12, 50.31], [1.62, 11.13, 48.67], [3.27, 10.12, 47.03], [1.62, 11.14, 43.78], [3.26, 10.13, 42.13], [1.62, 11.14, 40.49], [3.27, 10.09, 37.26], [1.62, 11.1, 35.63], [3.27, 10.1, 33.99], [3.27, 8.19, 56.82], [1.62, 7.18, 55.19], [3.27, 8.19, 53.55], [1.62, 7.13, 50.31], [3.27, 8.15, 48.67], [1.62, 7.13, 47.03], [3.26, 8.15, 43.78], [1.62, 7.14, 42.13], [3.26, 8.15, 40.49], [1.62, 7.1, 37.25], [3.26, 8.12, 35.63], [1.62, 7.11, 33.99], [1.62, 5.2, 56.82], [3.27, 4.19, 55.19], [1.62, 5.2, 53.55], [3.27, 4.14, 50.31], [1.62, 5.16, 48.67], [3.27, 4.14, 47.03], [1.62, 5.16, 43.78], [3.26, 4.15, 42.13], [1.62, 5.16, 40.49], [3.26, 4.11, 37.25], [1.62, 5.12, 35.62], [3.27, 4.1, 33.99], [3.27, 2.21, 56.82], [1.62, 1.2, 55.19], [3.27, 2.21, 53.55], [1.62, 1.15, 50.31], [3.27, 2.17, 48.67], [1.62, 1.15, 47.03], [3.26, 2.17, 43.78], [1.62, 1.16, 42.13], [3.26, 2.17, 40.49], [1.62, 1.12, 37.26], [3.26, 2.13, 35.62], [1.62, 1.11, 33.99], [1.62, 17.16, 56.82], [3.27, 16.14, 55.19], [1.62, 17.15, 53.55], [3.27, 16.1, 50.31], [1.62, 17.11, 48.67], [3.27, 16.1, 47.03], [1.62, 17.12, 43.78], [3.26, 16.11, 42.13], [1.62, 17.12, 40.49], [3.26, 16.07, 37.26], [1.62, 17.08, 35.63], [3.27, 16.06, 34.0]], "relaxed_positions_A": [[1.64, 1.89, 7.18], [3.28, 0.44, 7.18], [1.64, 2.67, 9.27], [3.28, 4.14, 9.27], [0.0, 1.85, 12.49], [1.64, 0.39, 12.49], [0.0, 2.63, 14.6], [1.64, 4.1, 14.6], [1.64, 1.85, 17.82], [0.0, 0.39, 17.82], [1.64, 2.63, 19.93], [0.0, 4.1, 19.93], [0.0, 1.85, 23.15], [1.64, 0.39, 23.15], [0.0, 2.63, 25.26], [1.64, 4.1, 25.26], [1.65, 1.83, 28.48], [0.0, 0.35, 28.52], [1.65, 2.68, 30.57], [0.01, 4.15, 30.5], [1.64, 6.38, 7.18], [3.28, 4.92, 7.18], [1.64, 7.16, 9.27], [3.28, 8.62, 9.27], [0.0, 6.34, 12.49], [1.64, 4.87, 12.49], [0.0, 7.11, 14.6], [1.64, 8.58, 14.6], [1.64, 6.34, 17.82], [0.0, 4.87, 17.82], [1.64, 7.11, 19.93], [0.0, 8.58, 19.93], [0.0, 6.34, 23.15], [1.64, 4.87, 23.15], [0.0, 7.11, 25.26], [1.64, 8.58, 25.26], [1.65, 6.33, 28.36], [0.01, 4.85, 28.36], [1.65, 7.03, 30.5], [0.01, 8.5, 30.57], [1.64, 10.86, 7.18], [3.28, 9.4, 7.18], [1.64, 11.64, 9.27], [3.28, 13.1, 9.27], [0.0, 10.82, 12.49], [1.64, 9.35, 12.49], [0.0, 11.6, 14.6], [1.64, 13.06, 14.6], [1.64, 10.82, 17.82], [0.0, 9.35, 17.82], [1.64, 11.6, 19.93], [0.0, 13.06, 19.93], [0.0, 10.82, 23.15], [1.64, 9.35, 23.15], [0.0, 11.6, 25.26], [1.64, 13.06, 25.26], [1.65, 10.82, 28.52], [0.0, 9.35, 28.48], [1.65, 11.56, 30.65], [0.0, 13.04, 30.66], [1.64, 15.34, 7.18], [3.28, 13.89, 7.18], [1.64, 16.13, 9.27], [3.28, 17.59, 9.27], [0.0, 15.31, 12.49], [1.64, 13.84, 12.49], [0.0, 16.08, 14.6], [1.64, 17.55, 14.6], [1.64, 15.31, 17.82], [0.0, 13.84, 17.82], [1.64, 16.08, 19.93], [0.0, 17.55, 19.93], [0.0, 15.31, 23.15], [1.64, 13.84, 23.15], [0.0, 16.08, 25.26], [1.64, 17.55, 25.26], [1.65, 15.3, 28.54], [0.0, 13.82, 28.54], [1.65, 16.07, 30.66], [0.0, 17.55, 30.65], [3.27, 14.15, 56.81], [1.62, 13.14, 55.17], [3.27, 14.15, 53.54], [1.63, 13.1, 50.29], [3.27, 14.11, 48.65], [1.62, 13.1, 47.01], [3.26, 14.12, 43.76], [1.62, 13.1, 42.12], [3.26, 14.12, 40.47], [1.62, 13.08, 37.27], [3.27, 14.09, 35.63], [1.62, 13.08, 34.0], [1.62, 11.16, 56.81], [3.27, 10.15, 55.17], [1.62, 11.16, 53.54], [3.27, 10.11, 50.29], [1.62, 11.12, 48.65], [3.27, 10.11, 47.01], [1.62, 11.13, 43.76], [3.26, 10.11, 42.12], [1.62, 11.13, 40.47], [3.27, 10.09, 37.27], [1.62, 11.1, 35.63], [3.27, 10.1, 33.99], [3.27, 8.17, 56.81], [1.62, 7.16, 55.17], [3.27, 8.17, 53.54], [1.63, 7.12, 50.29], [3.27, 8.13, 48.65], [1.62, 7.12, 47.01], [3.26, 8.14, 43.76], [1.62, 7.12, 42.12], [3.26, 8.14, 40.47], [1.62, 7.1, 37.26], [3.27, 8.12, 35.63], [1.62, 7.11, 34.0], [1.62, 5.18, 56.81], [3.27, 4.17, 55.17], [1.62, 5.18, 53.54], [3.27, 4.13, 50.29], [1.62, 5.14, 48.65], [3.27, 4.13, 47.01], [1.62, 5.15, 43.76], [3.26, 4.14, 42.12], [1.62, 5.15, 40.47], [3.27, 4.11, 37.26], [1.62, 5.12, 35.63], [3.27, 4.11, 34.0], [3.27, 2.2, 56.81], [1.62, 1.18, 55.17], [3.27, 2.19, 53.54], [1.63, 1.14, 50.29], [3.27, 2.15, 48.65], [1.62, 1.14, 47.01], [3.26, 2.16, 43.76], [1.62, 1.15, 42.12], [3.26, 2.16, 40.47], [1.62, 1.12, 37.26], [3.27, 2.13, 35.62], [1.62, 1.11, 33.98], [1.62, 17.14, 56.81], [3.27, 16.13, 55.17], [1.62, 17.14, 53.54], [3.27, 16.08, 50.29], [1.62, 17.1, 48.65], [3.27, 16.09, 47.01], [1.62, 17.11, 43.76], [3.26, 16.09, 42.12], [1.62, 17.11, 40.47], [3.27, 16.07, 37.27], [1.62, 17.07, 35.63], [3.27, 16.06, 34.0]], "largest_force_eV_per_A": 0.043}, "notes_on_the_results": {"warnings": ["r²SCAN all but closes P's gap, so its edges are less sure."]}, "run_times": ["structure search with the learned potential PET-MAD and D3 (152 atoms): 267 s on 16 vCPUs (Intel Xeon).", "r²SCAN+rVV10 potentials and edges of a bulk crystal in our DFT code, 2 runs (4 to 6 atoms): 5 to 6 s each on 16 vCPUs (AMD EPYC).", "HSE06 band edges of a bulk crystal in our DFT code, 2 runs (4 to 6 atoms): 7 to 9 s each on 16 vCPUs (AMD EPYC).", "r²SCAN+rVV10 relaxation of a slab in our DFT code, 3 runs (72 to 152 atoms): 191 to 514 s each on 16 vCPUs (Intel Xeon).", "r²SCAN+rVV10 single point of a slab in our DFT code, 3 runs (72 to 152 atoms): 109 to 865 s each on 16 vCPUs (Intel Xeon)."]}